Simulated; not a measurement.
{"series": "OH replaced by Cl, on hydroxylated MgO(111), with 13.1 bridging OH per nm²", "what_changes": "the coverage", "about": "These values are gathered from the members' own records, and the series may have further members that aren't given here. A pair of members is compared in the methods that have both. The methods disagree on it if two put it in opposite orders, each by more than any stated margin, and it's otherwise too close to tell if one is within that margin. Signs are counted likewise. A percentage is null where the mean size is within the margin. Agreement between methods doesn't show that they're right.", "quantities": [{"quantity": "the mean energy of OH(surface) + HCl(g) → Cl(surface) + H₂O(g), in eV", "methods_and_checks": ["r²SCAN+rVV10, on the lowest structures that a search on learned potentials and DFT's relaxations found. A mean or a change counts from the starting surface. RPBE, rev-vdW-DF2 and HSE06 are single points on the r²SCAN+rVV10 structures and lattice, and of those only rev-vdW-DF2 has dispersion. The cell keeps the untreated lattice, so a modified layer can be strained. Energies have no zero-point, thermal or spin–orbit terms, and none is a barrier. These values haven't been checked against measurements."], "members": [{"member": "1.1 per nm², or 1/12 for each (1×1) cell of the unreconstructed face", "note": "The added atoms lie on the surface, and break none of its back bonds.", "r²SCAN+rVV10": -0.39, "RPBE": -0.29, "rev-vdW-DF2": -0.36, "HSE06": -0.41}, {"member": "3.3 per nm², or 1/4 for each (1×1) cell of the unreconstructed face", "note": "The added atoms lie on the surface, and break none of its back bonds.", "r²SCAN+rVV10": -0.22, "RPBE": -0.1, "rev-vdW-DF2": -0.18, "HSE06": -0.22}, {"member": "6.6 per nm², or 1/2 for each (1×1) cell of the unreconstructed face", "note": "The added atoms lie on the surface, and break none of its back bonds.", "r²SCAN+rVV10": 0.17, "RPBE": 0.28, "rev-vdW-DF2": 0.19, "HSE06": 0.17}, {"member": "9.8 per nm², or 3/4 for each (1×1) cell of the unreconstructed face", "note": "Back bonds broken in the cell, besides those of the atoms that were exchanged: 6. Added atoms that lie beneath a neighbour: 2. Atoms other than H, N, O, S and halogens that lie over 1.2 Å from the starting places that they best match: 3 Mg (up to 4.7 Å; 3 lifted by over 1.5 Å, and at most 3.3). New bonds among the surface's own atoms: 1 Mg–O. New bonds to the starting surface's terminal groups aren't counted, though those can take part.", "r²SCAN+rVV10": 0.34, "RPBE": 0.12, "rev-vdW-DF2": 0.27, "HSE06": 0.25}, {"member": "13.1 per nm², or 1 for each (1×1) cell of the unreconstructed face", "note": "Back bonds broken in the cell, besides those of the atoms that were exchanged: 8. Added atoms that lie beneath a neighbour: 3. Atoms other than H, N, O, S and halogens that lie over 1.2 Å from the starting places that they best match: 4 Mg (up to 4.5 Å; 3 lifted by over 1.5 Å, and at most 4.1). New bonds among the surface's own atoms: 2 Mg–O. New bonds to the starting surface's terminal groups aren't counted, though those can take part.", "r²SCAN+rVV10": 0.35, "RPBE": 0.14, "rev-vdW-DF2": 0.28, "HSE06": 0.26}], "agreement": {"margin": 0.03, "all methods": {"on_each_member's_sign": {"agree": 5, "disagree": 0}, "on_each_pair's_order": {"agree": 7, "disagree": 2, "too_close_to_tell": 1}}, "RPBE against r²SCAN+rVV10": {"on_each_member's_sign": {"agree": 5, "disagree": 0}, "on_each_pair's_order": {"agree": 7, "disagree": 2, "too_close_to_tell": 1}, "mean_difference": -0.02, "mean_absolute_difference_as_percent_of_the_mean_size": 51.7, "mean_absolute_difference_in_changes_between_members_as_percent_of_their_mean_size": 49.0}, "rev-vdW-DF2 against r²SCAN+rVV10": {"on_each_member's_sign": {"agree": 5, "disagree": 0}, "on_each_pair's_order": {"agree": 9, "disagree": 0, "too_close_to_tell": 1}, "mean_difference": -0.01, "mean_absolute_difference_as_percent_of_the_mean_size": 15.6, "mean_absolute_difference_in_changes_between_members_as_percent_of_their_mean_size": 15.7}, "HSE06 against r²SCAN+rVV10": {"on_each_member's_sign": {"agree": 5, "disagree": 0}, "on_each_pair's_order": {"agree": 9, "disagree": 0, "too_close_to_tell": 1}, "mean_difference": -0.04, "mean_absolute_difference_as_percent_of_the_mean_size": 13.6, "mean_absolute_difference_in_changes_between_members_as_percent_of_their_mean_size": 13.2}}}, {"quantity": "the rise of the vacuum level over the slab's inside, in eV", "methods_and_checks": [{"for": ["1.1 per nm², or 1/12 for each (1×1) cell of the unreconstructed face", "3.3 per nm², or 1/4 for each (1×1) cell of the unreconstructed face", "6.6 per nm², or 1/2 for each (1×1) cell of the unreconstructed face"], "about": "r²SCAN+rVV10, on the lowest structures that a search on learned potentials and DFT's relaxations found. A mean or a change counts from the starting surface. RPBE, rev-vdW-DF2 and HSE06 are single points on the r²SCAN+rVV10 structures and lattice, and of those only rev-vdW-DF2 has dispersion. The cell keeps the untreated lattice, so a modified layer can be strained. Energies have no zero-point, thermal or spin–orbit terms, and none is a barrier. These values haven't been checked against measurements."}, {"for": ["9.8 per nm², or 3/4 for each (1×1) cell of the unreconstructed face", "13.1 per nm², or 1 for each (1×1) cell of the unreconstructed face"], "about": "r²SCAN+rVV10, on the lowest structures that a search on learned potentials and DFT's relaxations found. A mean or a change counts from the starting surface. RPBE, rev-vdW-DF2 and HSE06 are single points on the r²SCAN+rVV10 structures and lattice, and of those only rev-vdW-DF2 has dispersion. The cell keeps the untreated lattice, so a modified layer can be strained. Energies have no zero-point, thermal or spin–orbit terms, and none is a barrier. These values haven't been checked against measurements. A rebuilt layer's shift of levels depends on the structure that its search ended in, which all the methods share. In 76 such layers a second search moved it by a mean 22% (0.24 eV) in r²SCAN+rVV10, and by up to 2 eV, with a change of sign. It moved 78 plain overlayers' shifts by a mean 4%, and seven of those by 0.05 to 0.5 eV."}], "members": [{"member": "1.1 per nm², or 1/12 for each (1×1) cell of the unreconstructed face", "r²SCAN+rVV10": 0.94, "RPBE": 0.9, "rev-vdW-DF2": 0.91, "HSE06": 0.96}, {"member": "3.3 per nm², or 1/4 for each (1×1) cell of the unreconstructed face", "r²SCAN+rVV10": 2.29, "RPBE": 2.19, "rev-vdW-DF2": 2.21, "HSE06": 2.33}, {"member": "6.6 per nm², or 1/2 for each (1×1) cell of the unreconstructed face", "r²SCAN+rVV10": 3.7, "RPBE": 3.53, "rev-vdW-DF2": 3.56, "HSE06": 3.76}, {"member": "9.8 per nm², or 3/4 for each (1×1) cell of the unreconstructed face", "r²SCAN+rVV10": 3.32, "RPBE": 3.19, "rev-vdW-DF2": 3.23, "HSE06": 3.39}, {"member": "13.1 per nm², or 1 for each (1×1) cell of the unreconstructed face", "r²SCAN+rVV10": 4.25, "RPBE": 4.08, "rev-vdW-DF2": 4.1, "HSE06": 4.33}], "agreement": {"margin": 0.03, "all methods": {"on_each_member's_sign": {"agree": 5, "disagree": 0}, "on_each_pair's_order": {"agree": 10, "disagree": 0}}, "RPBE against r²SCAN+rVV10": {"on_each_member's_sign": {"agree": 5, "disagree": 0}, "on_each_pair's_order": {"agree": 10, "disagree": 0}, "mean_difference": -0.122, "mean_absolute_difference_as_percent_of_the_mean_size": 4.2, "mean_absolute_difference_in_changes_between_members_as_percent_of_their_mean_size": 4.1}, "rev-vdW-DF2 against r²SCAN+rVV10": {"on_each_member's_sign": {"agree": 5, "disagree": 0}, "on_each_pair's_order": {"agree": 10, "disagree": 0}, "mean_difference": -0.098, "mean_absolute_difference_as_percent_of_the_mean_size": 3.4, "mean_absolute_difference_in_changes_between_members_as_percent_of_their_mean_size": 3.7}, "HSE06 against r²SCAN+rVV10": {"on_each_member's_sign": {"agree": 5, "disagree": 0}, "on_each_pair's_order": {"agree": 10, "disagree": 0}, "mean_difference": 0.054, "mean_absolute_difference_as_percent_of_the_mean_size": 1.9, "mean_absolute_difference_in_changes_between_members_as_percent_of_their_mean_size": 1.9}}}, {"quantity": "the energy to take off MgCl₂(g), in eV", "methods_and_checks": ["r²SCAN+rVV10. Each value is one local removal from the lowest structure that a search found, with ligands from within 5 Å. What stays behind was only relaxed, so a value is an upper bound, and can jump by several eV between members with the atom that was within reach and how well its hole heals. All the methods share those structures, so their agreement doesn't make such a jump a trend in etching. None has been checked against a measurement. RPBE, rev-vdW-DF2 and HSE06 are single points on the r²SCAN+rVV10 structures and lattice, and of those only rev-vdW-DF2 has dispersion. The cell keeps the untreated lattice, so a modified layer can be strained. Energies have no zero-point, thermal or spin–orbit terms, and none is a barrier."], "members": [{"member": "3.3 per nm², or 1/4 for each (1×1) cell of the unreconstructed face", "note": "Bonds cut: 5 Mg–O and 5 Mg–Cl. It had 1 of its 2 ligands, and took 1 from other atoms.", "r²SCAN+rVV10": 6.02, "RPBE": 3.35, "rev-vdW-DF2": 5.16, "HSE06": 4.98}, {"member": "6.6 per nm², or 1/2 for each (1×1) cell of the unreconstructed face", "note": "Bonds cut: 4 Mg–O and 4 Mg–Cl. It had 2 of its 2 ligands already.", "r²SCAN+rVV10": 3.66, "RPBE": 1.06, "rev-vdW-DF2": 2.98, "HSE06": 2.65}, {"member": "9.8 per nm², or 3/4 for each (1×1) cell of the unreconstructed face", "note": "Bonds cut: 4 Mg–Cl. It had 2 of its 2 ligands already.", "r²SCAN+rVV10": 3.42, "RPBE": 1.95, "rev-vdW-DF2": 3.04, "HSE06": 2.71}, {"member": "13.1 per nm², or 1 for each (1×1) cell of the unreconstructed face", "note": "Bonds cut: 4 Mg–Cl. It had 2 of its 2 ligands already.", "r²SCAN+rVV10": 3.13, "RPBE": 2.04, "rev-vdW-DF2": 2.82, "HSE06": 2.58}], "agreement": {"margin": 0.03, "all methods": {"on_each_member's_sign": {"agree": 4, "disagree": 0}, "on_each_pair's_order": {"agree": 3, "disagree": 3}}, "RPBE against r²SCAN+rVV10": {"on_each_member's_sign": {"agree": 4, "disagree": 0}, "on_each_pair's_order": {"agree": 3, "disagree": 3}, "mean_difference": -1.96, "mean_absolute_difference_as_percent_of_the_mean_size": 48.2, "mean_absolute_difference_in_changes_between_members_as_percent_of_their_mean_size": 65.9}, "rev-vdW-DF2 against r²SCAN+rVV10": {"on_each_member's_sign": {"agree": 4, "disagree": 0}, "on_each_pair's_order": {"agree": 5, "disagree": 1}, "mean_difference": -0.557, "mean_absolute_difference_as_percent_of_the_mean_size": 13.7, "mean_absolute_difference_in_changes_between_members_as_percent_of_their_mean_size": 21.9}, "HSE06 against r²SCAN+rVV10": {"on_each_member's_sign": {"agree": 4, "disagree": 0}, "on_each_pair's_order": {"agree": 5, "disagree": 1}, "mean_difference": -0.827, "mean_absolute_difference_as_percent_of_the_mean_size": 20.4, "mean_absolute_difference_in_changes_between_members_as_percent_of_their_mean_size": 19.9}}}]}